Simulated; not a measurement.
{"material": "amorphous La₆₄Si₃₆ oxide", "family": "silicate, aluminate and oxynitride glasses", "design": {"Al": 0, "Mg": 0, "Sr": 0, "La": 64, "Y": 0, "Sc": 0, "Ta": 0, "Ti": 0, "nitrogen": 0}, "nominal_atomic_percent": {"La": 23.88, "Si": 13.43, "O": 62.69}, "method": "One small cell of this glass, which a learned potential quenched from the melt. r²SCAN in the DFT code relaxed the atoms without spin, in a cell whose volume the potential had set, and HSE06 was run on the result. A gap lies between a cell's highest filled and lowest empty levels at Γ, so tail and defect states count. The formation energy is from the elements' crystals and O₂ and N₂ molecules, with no correction. The quench is many orders of magnitude faster than any real melt's, and the glass has no hydrogen or pores, so a deposited film may be denser or lighter. This composition may crystallise or unmix when it is really melted.", "check_against_measurements": "None of these values has been checked against measurements.", "atoms_in_the_cell": {"La": 20, "O": 52, "Si": 11}, "shows_crystalline_order": false, "formation_energy_ev_per_atom": -3.481, "r2scan_gap_ev": 4.14, "hse06_gap_ev": 5.213, "relaxation": {"converged": true, "steps": 8, "energy_change_ev": -0.141, "largest_force_left_ev_per_angstrom": 0.024}, "structure_from_the_learned_potential": {"cubic_cell_side_angstrom": 10.805, "positions_angstrom": {"La": [[2.466, 0.055, 3.322], [7.528, 4.057, 5.72], [2.293, 8.857, 0.357], [5.534, 8.946, 2.137], [5.361, 9.328, 9.228], [8.974, 10.692, 7.704], [7.544, 1.423, 0.157], [1.861, 6.637, 3.505], [8.937, 8.685, 0.769], [5.68, 5.111, 1.675], [0.538, 3.995, 8.312], [5.425, 10.629, 5.686], [7.489, 7.599, 6.516], [5.044, 5.365, 8.666], [3.842, 3.138, 5.858], [9.312, 0.488, 3.384], [3.2, 2.251, 0.451], [10.002, 4.485, 1.096], [2.14, 0.597, 7.798], [2.015, 7.636, 7.405]], "O": [[8.0, 4.718, 2.492], [5.194, 0.325, 3.321], [3.249, 0.801, 5.537], [5.912, 2.341, 4.757], [0.434, 10.226, 4.343], [2.957, 9.362, 8.754], [0.024, 1.698, 7.217], [1.328, 4.21, 10.613], [2.036, 2.349, 2.596], [4.985, 2.852, 2.249], [8.153, 6.217, 4.602], [9.069, 6.302, 10.001], [6.853, 9.981, 0.123], [7.096, 7.105, 2.161], [0.235, 10.356, 1.344], [0.651, 7.718, 5.27], [9.903, 1.919, 1.139], [5.531, 8.192, 4.952], [3.885, 4.727, 0.154], [3.286, 6.839, 5.633], [7.698, 5.326, 7.834], [4.472, 6.302, 3.363], [0.349, 2.353, 4.548], [9.667, 6.771, 2.268], [1.138, 1.215, 10.135], [4.59, 8.062, 0.274], [1.975, 6.478, 0.984], [3.38, 0.074, 1.045], [0.481, 4.518, 2.925], [5.333, 2.233, 10.03], [6.857, 9.783, 7.173], [2.565, 3.033, 7.754], [4.75, 0.796, 7.87], [5.576, 7.393, 8.086], [8.1, 9.712, 2.542], [9.465, 0.13, 10.136], [0.606, 9.674, 6.965], [7.338, 1.737, 2.545], [0.145, 8.109, 10.063], [8.92, 8.312, 8.388], [9.138, 3.789, 9.639], [2.614, 5.99, 9.115], [9.871, 3.92, 6.3], [5.558, 5.52, 5.731], [5.663, 3.285, 7.513], [0.02, 6.38, 7.995], [7.288, 1.447, 8.54], [8.799, 1.634, 5.516], [9.178, 9.296, 5.623], [2.336, 4.209, 4.559], [6.797, 4.967, 10.288], [2.815, 8.69, 2.762]], "Si": [[10.012, 7.311, 9.026], [8.279, 6.287, 2.984], [10.69, 0.745, 0.263], [1.318, 3.356, 3.635], [8.138, 5.048, 9.367], [4.754, 6.724, 4.927], [10.192, 2.391, 5.893], [2.431, 5.437, 10.655], [5.742, 1.951, 8.476], [5.852, 1.839, 3.177], [10.797, 9.175, 5.503]]}}, "structure_relaxed_by_dft": {"cubic_cell_side_angstrom": 10.805, "positions_angstrom": {"La": [[2.433, 0.045, 3.303], [7.541, 4.054, 5.72], [2.309, 8.821, 0.337], [5.564, 9.008, 2.096], [5.382, 9.364, 9.216], [8.986, 10.672, 7.703], [7.548, 1.47, 0.135], [1.883, 6.641, 3.545], [8.96, 8.705, 0.791], [5.634, 5.167, 1.673], [0.509, 3.961, 8.319], [5.399, 10.571, 5.655], [7.512, 7.584, 6.526], [5.028, 5.394, 8.639], [3.866, 3.101, 5.857], [9.375, 0.555, 3.319], [3.219, 2.233, 0.449], [10.036, 4.533, 1.116], [2.149, 0.591, 7.784], [1.95, 7.65, 7.439]], "O": [[7.961, 4.719, 2.458], [5.166, 0.339, 3.305], [3.211, 0.752, 5.556], [5.936, 2.335, 4.734], [0.404, 10.173, 4.308], [2.966, 9.375, 8.734], [0.014, 1.708, 7.214], [1.304, 4.235, 10.584], [2.041, 2.366, 2.585], [5.01, 2.857, 2.227], [8.12, 6.198, 4.591], [9.063, 6.275, 10.057], [6.819, 10.015, 0.158], [7.07, 7.12, 2.184], [0.255, 10.397, 1.34], [0.639, 7.696, 5.277], [9.924, 1.951, 1.124], [5.55, 8.165, 4.977], [3.869, 4.715, 0.129], [3.287, 6.895, 5.679], [7.728, 5.346, 7.848], [4.454, 6.262, 3.428], [0.407, 2.309, 4.572], [9.645, 6.768, 2.275], [1.137, 1.241, 10.118], [4.611, 8.078, 0.264], [1.977, 6.442, 1.042], [3.387, 0.066, 1.018], [0.438, 4.505, 2.995], [5.336, 2.191, 9.985], [6.871, 9.784, 7.141], [2.568, 3.049, 7.757], [4.76, 0.825, 7.796], [5.604, 7.405, 8.084], [8.173, 9.732, 2.548], [9.469, 0.15, 10.132], [0.614, 9.673, 6.943], [7.34, 1.693, 2.527], [0.177, 8.089, 10.036], [8.877, 8.309, 8.478], [9.09, 3.759, 9.659], [2.613, 6.077, 9.171], [9.895, 3.929, 6.255], [5.531, 5.517, 5.795], [5.71, 3.29, 7.505], [10.762, 6.351, 8.005], [7.295, 1.404, 8.509], [8.821, 1.655, 5.487], [9.176, 9.255, 5.667], [2.356, 4.199, 4.571], [6.764, 4.974, 10.274], [2.812, 8.676, 2.756]], "Si": [[9.984, 7.285, 9.062], [8.255, 6.274, 2.977], [10.696, 0.769, 0.246], [1.33, 3.354, 3.652], [8.122, 5.035, 9.387], [4.747, 6.718, 4.974], [10.207, 2.397, 5.879], [2.421, 5.441, 10.671], [5.765, 1.942, 8.437], [5.862, 1.833, 3.157], [10.784, 9.153, 5.488]]}}, "run_times": ["a learned potential's quench at 7 K/ps in LAMMPS, 4 melts to a run, 4 runs (402 atoms): 2,637 to 2,974 s each on 4 vCPUs (AMD EPYC).", "a learned potential's quench of 6 small cells in LAMMPS (83 atoms): 194 s on 4 vCPUs (AMD EPYC).", "r²SCAN relaxation, 6 runs (78 to 83 atoms): 36 to 87 s each on 16 vCPUs (AMD EPYC, Intel Xeon).", "r²SCAN single point, 6 runs (78 to 83 atoms): 8 to 14 s each on 16 vCPUs (AMD EPYC, Intel Xeon).", "HSE06 single point, 6 runs (78 to 83 atoms): 14 to 46 s each on 16 vCPUs (AMD EPYC, Intel Xeon)."]}